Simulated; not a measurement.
{"formula": "Y2GeRuO8", "space_group": "C2", "property": "Bader charges", "method": {"name": "r²SCAN, with Bader's analysis of the density", "program": "our DFT code", "known_error": "In our tests on over 100 crystals, our DFT code's and VASP's mean charges of an element differed by 0.01 e in the median, and by about 0.3 e at most, in perchlorates, where our DFT code's match a calculation with all the electrons."}, "notes": ["Sites are numbered by element in the order of the structure's list, and are given only where an element's atoms differ by 0.05 e or more.", "A Bader charge is not an oxidation state: in a salt it's usually smaller, and in an alloy it also counts how the atoms share the space.", "Our own script averages the atoms' charges, and gives any maximum of the density on a bond between two like atoms of a non-metal or metalloid to those atoms.", "The remaining notes are on the crystal's structure and ground state.", "r²SCAN can choose the wrong magnetic order, or give one to a crystal that really has none."], "caution": "The crystal's structure or ground state is in some doubt; see the notes after the results.", "values": {"mean_charges_e": {"Y": 2.3, "Ge": 2.46, "Ru": 2.25, "O": -1.16}, "charges_of_unlike_sites_e": {"O1": -0.99, "O2": -1.34, "O3": -1.3, "O4": -1.03}, "mean_basin_volumes_Å3": {"Y": 11.9, "Ge": 7.2, "Ru": 9.8, "O": 12.6}}, "structure": {"cell": {"a": 6.92, "b": 11.075, "c": 4.92, "beta": 131.24}, "sites": [["Y", "2a", 0, 0, 0], ["Y", "2b", 0, 0.2653, 0.5], ["Ge", "2a", 0, 0.5118, 0], ["Ru", "2b", 0, 0.724, 0.5], ["O", "4c", 0.1434, 0.8337, 0.4064], ["O", "4c", 0.1571, 0.4247, 0.9], ["O", "4c", 0.2183, 0.5976, 0.4112], ["O", "4c", 0.2259, 0.1712, 0.0533]], "relaxed_in": "r²SCAN", "starting_structure": "a guess, made by putting other elements into another crystal's structure, and relaxing or resizing it with learned potentials"}, "ground_state": {"method": "r²SCAN", "program": "our DFT code", "energy_above_hull_meV_per_atom": 18, "magnetic_order": "antiferromagnetic"}, "notes_on_the_results": {"notes": ["The remaining notes are on the crystal's structure and ground state.", "Without a U, the gap in r²SCAN of a compound with moments on an open d shell can be several times too narrow.", "The ground state leaves out spin–orbit coupling, which is strong on Ru, and can change or remove the moments, and with them the order and any gap."]}, "run_times": {"this_property": ["Our DFT code, r²SCAN single point with Bader charges (24 atoms, 360 k-points, spin-polarised): 81 s on 16 vCPUs (AMD EPYC)."]}}